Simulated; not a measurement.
{"formula": "Sc5Ir2In4", "space_group": "Pbam", "property": "plasma frequency and Fermi velocity", "method": {"name": "r²SCAN", "program": "The DFT code and BoltzTraP2 26.3.1", "known_error": "In our tests on 28 metals, its plasma frequencies missed the measured ones by 13% in the median and were mostly too high, most of all in the magnets Fe and FeSn, at 1.7 and 2.6 times the measured."}, "notes": ["BoltzTraP2 interpolated the bands from 1476 irreducible k-points. The sums over the Fermi surface are at 300 K, without spin–orbit coupling. The plasma frequency is Drude's, unscreened. All electrons are taken to have one mean free path λ, which isn't calculated. Correlations that make electrons heavier are left out."], "structure": {"cell": {"a": 7.759, "b": 17.701, "c": 3.28}, "sites": [["Sc", "2a", 0, 0, 0], ["Sc", "4g", 0.1243, 0.4155, 0], ["Sc", "4g", 0.2484, 0.7224, 0], ["Ir", "4h", 0.0336, 0.3056, 0.5], ["In", "4h", 0.0693, 0.8513, 0.5], ["In", "4h", 0.2053, 0.568, 0.5]], "relaxed_in": "r²SCAN", "starting_structure": "a guess, made by putting other elements into another crystal's structure, and relaxing or resizing it with learned potentials"}, "values": {"plasma_frequency_eV": 3.12, "rms_fermi_velocity_1e5_m_per_s": 4.19, "resistivity_times_mean_free_path_1e-16_ohm_m2": 23.4, "lowest_plasma_frequency_eV": 2.37, "highest_plasma_frequency_eV": 4.19, "resistivity_times_mean_free_path_along_best_axis_1e-16_ohm_m2": 15.3, "resistivity_times_mean_free_path_along_worst_axis_1e-16_ohm_m2": 33.9}, "ground_state": {"method": "r²SCAN", "program": "dft", "energy_above_hull_meV_per_atom": 0, "magnetic_order": "none"}, "notes_on_the_results": {"notes": ["The plasma frequency is 4.19 eV along c, 2.44 along b and 2.37 along a, with a root mean square of 3.12. On their own k-mesh, these sums have 0.43 states per eV and atom at the Fermi level.", "The resistivity times λ is 15.3 × 10⁻¹⁶ Ω m² along c, 30.2 along b and 33.9 along a, with a harmonic mean of 23.4."]}, "run_times": {"this_property": ["r²SCAN single point with band energies, 10 runs (22 atoms, 112 k-points): from 13 s (bands at 45 k-points) to 3.5 min (bands at 738 k-points) on 16 vCPUs, summing to 15 min.", "BoltzTraP2, band interpolation and Boltzmann transport, 5 runs (22 atoms, 12 bands): from 5 s (45 irreducible k-points) to 18 s (1,476 irreducible k-points) on 4 vCPUs (AMD EPYC), summing to 40 s.", "Together these used 3.9 vCPU-hours."]}}